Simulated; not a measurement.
{"formula": "La8In3Sn", "space_group": "Pmmn", "property": "Bader charges", "method": {"name": "r²SCAN, with Bader's analysis of the density", "program": "our DFT code", "known_error": "In our tests on over 100 crystals, our DFT code's and VASP's mean charges of an element differed by 0.01 e in the median, and by about 0.3 e at most, in perchlorates, where our DFT code's match a calculation with all the electrons."}, "notes": ["Sites are numbered by element in the order of the structure's list, and are given only where an element's atoms differ by 0.05 e or more.", "A Bader charge is not an oxidation state: in a salt it's usually smaller, and in an alloy it also counts how the atoms share the space.", "Our own script averages the atoms' charges, and gives any maximum of the density on a bond between two like atoms of a non-metal or metalloid to those atoms.", "Electrons between the atoms, as in an electride, count as an atom's unless the density has a maximum there.", "The values leave out spin–orbit coupling.", "The remaining notes are on the crystal's structure and ground state.", "r²SCAN can give a metal moments that are too large, or that the real one lacks, and can choose the wrong order."], "values": {"mean_charges_e": {"La": 0.9, "In": -1.77, "Sn": -1.91}, "charges_of_unlike_sites_e": {"La1": 1.0, "La2": 1.0, "La3": 1.04, "La4": 1.05, "La5": 0.82, "La6": 0.82, "La7": 1.03, "La8": 1.04, "La9": 0.75, "La10": 0.72}, "mean_basin_volumes_Å3": {"La": 28.7, "In": 41.3, "Sn": 43.2}}, "structure": {"origin_choice": 2, "cell": {"a": 7.069, "b": 11.326, "c": 19.811}, "sites": [["La", "2a", 0.25, 0.25, 0.0779], ["La", "2a", 0.25, 0.25, 0.5784], ["La", "2b", 0.25, 0.75, 0.0898], ["La", "2b", 0.25, 0.75, 0.5911], ["La", "4c", 0, 0, 0], ["La", "4d", 0, 0, 0.5], ["La", "4e", 0.25, 0.5103, 0.8328], ["La", "4e", 0.25, 0.5117, 0.3327], ["La", "4f", 0.026, 0.25, 0.7509], ["La", "4f", 0.028, 0.25, 0.2497], ["In", "2a", 0.25, 0.25, 0.4121], ["In", "2b", 0.25, 0.75, 0.9235], ["In", "4e", 0.25, 0.0045, 0.1666], ["In", "4e", 0.25, 0.0051, 0.667], ["Sn", "2a", 0.25, 0.25, 0.9122], ["Sn", "2b", 0.25, 0.75, 0.4251]], "relaxed_in": "r²SCAN", "starting_structure": "a guess, made by putting other elements into another crystal's structure, and relaxing or resizing it with learned potentials"}, "ground_state": {"method": "r²SCAN", "program": "our DFT code", "energy_above_hull_meV_per_atom": 2, "magnetic_order": "ferromagnetic"}, "notes_on_the_results": {"notes": ["The remaining notes are on the crystal's structure and ground state.", "The crystal's relaxation began in space group Cmc2_1 with 24 atoms in the primitive cell, and didn't keep that symmetry."]}, "run_times": {"this_property": ["Our DFT code, r²SCAN single point with Bader charges (48 atoms, 60 k-points, spin-polarised): 17 min on 16 vCPUs (Intel Xeon)."]}}